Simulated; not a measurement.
{"series": "Pd clusters on TiN(111), with a full layer of NH in the places of the next N", "what_changes": "the number of atoms", "about": "These values are gathered from the members' own records, and the series may have further members that aren't given here. A pair of members is compared in the methods that have both. The methods disagree on it if two put it in opposite orders, each by more than any stated margin, and it's otherwise too close to tell if one is within that margin. Signs are counted likewise. A percentage is null where the mean size is within the margin. Agreement between methods doesn't show that they're right.", "quantities": [{"quantity": "binding of the last atom, against a lone adatom, in eV", "methods_and_checks": ["Slab DFT in our DFT code, on the lowest flat and heaped clusters that a search with learned potentials and DFT found. Each semilocal method relaxed those, and any hybrid's or VASP's values are single points. A positive binding is a gain. One that breaks or much stretches a bond of the slab counts as reacted, and is used only where no other was found, or where most clusters react. A cluster is heaped if an atom sits on top of others, or stands over 1.2 Å above one and clearly further from the slab, so an upright one counts. Any other is called flat, and can be tilted, puckered or even three-dimensional. Either may be a saddle. This method missed our own marks against measurements. In r²SCAN+rVV10, dimers' binding on metals had a median error of 47% (0.09 eV; always guessing the measured median gives 34%), too strong in 6 of 14, with the right sign in 10 of 11 changes over 0.1 eV. Lone atoms' binding, nearly all on metals, had a median error of 26% (0.53 eV; always guessing the measured median gives 15%), too strong in 21 of 26, with the right sign in 48 of 62 changes over 0.1 eV. Whether the flat cluster of six is the lower gave the observed wetting in 50 of 59 pairs, and wrongly said 'wets' in 9 and 'does not wet' in 0, while guessing that metals alone are wetted gets 50. No nitride, silica or passivated face was among these. The search can miss a form's lowest cluster, and the slab, its mesh or a sheet's cell can be too small. A search of twice the effort from another seed, on 25 random pairs whose surface mostly stays intact, ended over 0.1 eV lower for 8 of 129 structures and as much higher for 1 (by at most 1.2 eV, or 11% of that one's binding against free atoms). It found 6 forms that the first hadn't, and missed 3. With a denser mesh (and a metal one layer thicker) or a wider sheet, the binding per atom of 12 clusters of four against free atoms moved by at most 0.09 eV (2%). Heaped less flat moved by at most 0.11 eV (10% of its mean size), but for one case whose new search missed the lowest heap, by 2.0 eV."], "members": [{"member": "2 atoms", "note": "Its flat form's atoms differ in height by 1.0 Å, so that form isn't a level layer. Its own record lists doubts.", "r²SCAN+rVV10": 0.53, "RPBE": 0.71, "PBEsol": 0.59}, {"member": "3 atoms", "note": "Its own record lists doubts.", "r²SCAN+rVV10": 1.39, "RPBE": 1.71, "PBEsol": 1.2}, {"member": "4 atoms", "note": "Its own record lists doubts.", "r²SCAN+rVV10": 1.77, "RPBE": 1.7, "PBEsol": 1.77}, {"member": "5 atoms", "note": "Its own record lists doubts.", "r²SCAN+rVV10": 1.45, "RPBE": 1.25, "PBEsol": 1.42}, {"member": "6 atoms", "note": "Its flat form's atoms differ in height by 1.0 Å, so that form isn't a level layer. Its own record lists doubts.", "r²SCAN+rVV10": 1.65, "RPBE": 1.71, "PBEsol": 1.76}], "agreement": {"margin": 0.05, "all methods": {"on_each_member's_sign": {"agree": 5, "disagree": 0}, "on_each_pair's_order": {"agree": 6, "disagree": 1, "too_close_to_tell": 3}}, "RPBE against r²SCAN+rVV10": {"on_each_member's_sign": {"agree": 5, "disagree": 0}, "on_each_pair's_order": {"agree": 6, "disagree": 1, "too_close_to_tell": 3}, "mean_difference": 0.058, "mean_absolute_difference_as_percent_of_the_mean_size": 12.2, "mean_absolute_difference_in_changes_between_members_as_percent_of_their_mean_size": 47.1}, "PBEsol against r²SCAN+rVV10": {"on_each_member's_sign": {"agree": 5, "disagree": 0}, "on_each_pair's_order": {"agree": 9, "disagree": 0, "too_close_to_tell": 1}, "mean_difference": -0.01, "mean_absolute_difference_as_percent_of_the_mean_size": 5.7, "mean_absolute_difference_in_changes_between_members_as_percent_of_their_mean_size": 25.2}}}, {"quantity": "energy per atom over the bulk metal, in eV", "methods_and_checks": ["Slab DFT in our DFT code, on the lowest flat and heaped clusters that a search with learned potentials and DFT found. Each semilocal method relaxed those, and any hybrid's or VASP's values are single points. A positive binding is a gain. One that breaks or much stretches a bond of the slab counts as reacted, and is used only where no other was found, or where most clusters react. A cluster is heaped if an atom sits on top of others, or stands over 1.2 Å above one and clearly further from the slab, so an upright one counts. Any other is called flat, and can be tilted, puckered or even three-dimensional. Either may be a saddle. This method missed our own marks against measurements. In r²SCAN+rVV10, dimers' binding on metals had a median error of 47% (0.09 eV; always guessing the measured median gives 34%), too strong in 6 of 14, with the right sign in 10 of 11 changes over 0.1 eV. Lone atoms' binding, nearly all on metals, had a median error of 26% (0.53 eV; always guessing the measured median gives 15%), too strong in 21 of 26, with the right sign in 48 of 62 changes over 0.1 eV. Whether the flat cluster of six is the lower gave the observed wetting in 50 of 59 pairs, and wrongly said 'wets' in 9 and 'does not wet' in 0, while guessing that metals alone are wetted gets 50. No nitride, silica or passivated face was among these. The search can miss a form's lowest cluster, and the slab, its mesh or a sheet's cell can be too small. A search of twice the effort from another seed, on 25 random pairs whose surface mostly stays intact, ended over 0.1 eV lower for 8 of 129 structures and as much higher for 1 (by at most 1.2 eV, or 11% of that one's binding against free atoms). It found 6 forms that the first hadn't, and missed 3. With a denser mesh (and a metal one layer thicker) or a wider sheet, the binding per atom of 12 clusters of four against free atoms moved by at most 0.09 eV (2%). Heaped less flat moved by at most 0.11 eV (10% of its mean size), but for one case whose new search missed the lowest heap, by 2.0 eV."], "members": [{"member": "2 atoms", "note": "Its flat form's atoms differ in height by 1.0 Å, so that form isn't a level layer. Its own record lists doubts.", "r²SCAN+rVV10": 2.67, "RPBE": 2.21, "PBEsol": 2.57}, {"member": "3 atoms", "note": "Its own record lists doubts.", "r²SCAN+rVV10": 2.3, "RPBE": 1.76, "PBEsol": 2.27}, {"member": "4 atoms", "note": "Its own record lists doubts.", "r²SCAN+rVV10": 2.02, "RPBE": 1.54, "PBEsol": 1.97}, {"member": "5 atoms", "note": "Its own record lists doubts.", "r²SCAN+rVV10": 1.91, "RPBE": 1.49, "PBEsol": 1.87}, {"member": "6 atoms", "note": "Its flat form's atoms differ in height by 1.0 Å, so that form isn't a level layer. Its own record lists doubts.", "r²SCAN+rVV10": 1.81, "RPBE": 1.39, "PBEsol": 1.74}], "agreement": {"margin": 0.04, "all methods": {"on_each_member's_sign": {"agree": 5, "disagree": 0}, "on_each_pair's_order": {"agree": 10, "disagree": 0}}, "RPBE against r²SCAN+rVV10": {"on_each_member's_sign": {"agree": 5, "disagree": 0}, "on_each_pair's_order": {"agree": 10, "disagree": 0}, "mean_difference": -0.464, "mean_absolute_difference_as_percent_of_the_mean_size": 21.7, "mean_absolute_difference_in_changes_between_members_as_percent_of_their_mean_size": 14.2}, "PBEsol against r²SCAN+rVV10": {"on_each_member's_sign": {"agree": 5, "disagree": 0}, "on_each_pair's_order": {"agree": 10, "disagree": 0}, "mean_difference": -0.058, "mean_absolute_difference_as_percent_of_the_mean_size": 2.7, "mean_absolute_difference_in_changes_between_members_as_percent_of_their_mean_size": 8.1}}}]}